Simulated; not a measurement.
{"material": "amorphous As₄₀Ge₅Te₄₉S₆", "family": "chalcogenide glasses", "design": {"Ge": 5, "As": 40, "Sb": 0, "Si": 0, "Ga": 0, "chalcogens": {"Te": 89, "S": 11}}, "nominal_atomic_percent": {"As": 40, "Ge": 5, "Te": 48.95, "S": 6.05}, "method": "One small cell of this glass, which a learned potential quenched from the melt. r²SCAN-D3 in the DFT code relaxed the atoms without spin, in a cell whose volume the potential had set, and HSE06 was run on the result. A gap lies between a cell's highest filled and lowest empty levels at Γ. The gap without tail states leaves about four orbitals per hundred atoms out of each band. The formation energy is from the elements' crystals, with no correction. The quench is many orders of magnitude faster than any real melt's, and the glass has no hydrogen or pores, so a deposited film may be denser or lighter. This composition may crystallise or unmix when it is really melted. In tests r²SCAN-D3 lowered the potential's resting cells by 20 to 75 meV/atom, so the potential's structures are approximate.", "check_against_measurements": "None of these values has been checked against measurements.", "atoms_in_the_cell": {"As": 32, "Ge": 4, "S": 4, "Te": 39}, "shows_crystalline_order": false, "formation_energy_ev_per_atom": 0.083, "r2scan_gap_ev": 0.545, "r2scan_gap_without_tail_states_ev": 1.046, "hse06_gap_ev": 0.813, "hse06_gap_without_tail_states_ev": 1.383, "relaxation": {"converged": true, "steps": 20, "energy_change_ev": -2.085, "largest_force_left_ev_per_angstrom": 0.056}, "structure_from_the_learned_potential": {"cubic_cell_side_angstrom": 13.599, "positions_angstrom": {"As": [[2.243, 9.469, 5.091], [3.853, 5.429, 5.278], [6.913, 7.117, 5.15], [8.441, 9.067, 4.915], [2.597, 9.542, 8.413], [9.897, 5.762, 5.205], [10.374, 7.824, 3.884], [11.554, 0.45, 13.589], [1.967, 3.931, 5.734], [4.676, 12.066, 13.418], [7.961, 13.113, 5.361], [10.548, 6.669, 7.451], [12.356, 10.099, 11.627], [4.123, 13.248, 9.021], [5.66, 5.455, 1.926], [4.892, 2.017, 11.74], [5.999, 5.57, 11.253], [8.767, 1.893, 5.123], [5.61, 8.312, 6.89], [12.364, 6.508, 11.689], [5.355, 7.589, 3.219], [5.717, 0.417, 6.045], [0.498, 8.319, 11.456], [2.595, 2.504, 3.786], [1.376, 10.923, 3.211], [8.907, 5.356, 13.104], [12.945, 1.981, 11.183], [10.089, 3.183, 13.306], [4.313, 3.998, 10.352], [1.057, 2.956, 9.544], [12.228, 10.472, 0.499], [9.16, 2.192, 2.475]], "Ge": [[9.307, 8.803, 7.232], [12.028, 3.184, 6.719], [6.106, 9.284, 1.562], [5.135, 6.558, 13.353]], "S": [[6.476, 8.401, 13.153], [3.035, 6.945, 13.328], [7.233, 4.024, 12.346], [4.211, 10.51, 1.383]], "Te": [[10.217, 12.84, 11.604], [12.507, 6.316, 0.717], [6.404, 1.308, 9.717], [12.201, 13.545, 9.71], [6.349, 2.883, 5.308], [9.62, 2.731, 7.653], [3.93, 6.453, 7.689], [2.296, 7.071, 3.807], [0.668, 9.096, 1.42], [13.235, 0.88, 6.465], [12.42, 8.637, 5.365], [4.191, 13.148, 4.062], [0.136, 12.594, 0.209], [1.992, 4.703, 11.344], [10.774, 3.409, 10.736], [10.667, 10.922, 7.823], [7.329, 12.843, 0.172], [3.584, 9.642, 10.863], [8.278, 5.691, 2.055], [7.405, 8.346, 9.057], [2.792, 0.509, 11.149], [0.3, 1.156, 3.764], [2.436, 4.384, 1.993], [13.277, 4.832, 8.324], [1.841, 12.001, 7.93], [6.709, 1.45, 1.867], [3.479, 0.448, 1.039], [0.207, 8.524, 8.842], [8.452, 12.578, 7.903], [12.574, 11.179, 4.269], [3.22, 2.427, 7.434], [10.463, 8.309, 11.478], [8.447, 5.609, 8.685], [8.064, 10.836, 2.179], [4.706, 10.444, 5.03], [10.503, 13.563, 2.398], [12.48, 3.535, 0.768], [5.657, 11.173, 9.856], [12.008, 4.441, 4.432]]}}, "structure_relaxed_by_dft": {"cubic_cell_side_angstrom": 13.599, "positions_angstrom": {"As": [[2.208, 9.313, 5.14], [3.757, 5.539, 5.016], [7.08, 6.977, 4.988], [8.467, 9.029, 4.835], [2.497, 9.83, 8.5], [9.934, 5.816, 4.941], [10.404, 7.877, 3.676], [11.601, 0.468, 13.518], [1.9, 4.024, 5.609], [4.672, 11.867, 0.128], [7.711, 13.261, 5.102], [10.599, 6.538, 7.238], [12.301, 10.125, 11.773], [4.094, 13.386, 9.533], [5.985, 5.48, 1.739], [4.823, 2.333, 12.355], [6.05, 5.656, 11.194], [8.268, 2.099, 5.013], [5.693, 8.217, 6.669], [12.371, 6.55, 11.53], [5.488, 7.491, 3.104], [5.49, 0.21, 6.181], [0.44, 8.397, 11.325], [2.585, 2.603, 3.735], [1.444, 10.834, 3.329], [9.302, 5.394, 12.906], [12.972, 1.856, 11.255], [10.181, 3.101, 13.418], [4.481, 3.87, 10.442], [1.006, 2.873, 9.514], [12.278, 10.238, 0.67], [9.329, 2.273, 2.624]], "Ge": [[9.441, 8.734, 7.087], [11.991, 3.158, 6.525], [6.462, 9.194, 1.549], [5.142, 6.617, 13.273]], "S": [[6.287, 8.578, 13.009], [2.987, 6.751, 13.263], [7.47, 4.213, 12.243], [4.651, 10.544, 1.876]], "Te": [[10.214, 12.81, 11.621], [12.375, 6.404, 0.555], [6.721, 1.022, 11.181], [12.431, 13.219, 9.907], [5.698, 2.79, 6.167], [9.543, 2.572, 7.369], [3.841, 6.551, 7.439], [2.129, 7.059, 3.573], [1.121, 9.269, 1.165], [13.05, 0.821, 6.093], [12.418, 8.491, 5.238], [3.58, 13.084, 4.375], [0.031, 12.439, 0.316], [2.087, 4.743, 11.18], [10.735, 3.07, 10.801], [10.552, 11.03, 7.796], [7.376, 13.008, 0.216], [3.34, 9.524, 10.976], [8.504, 6.284, 1.648], [7.406, 8.17, 8.724], [2.85, 0.62, 11.808], [0.198, 1.427, 3.506], [2.507, 4.374, 1.784], [13.142, 4.68, 8.348], [1.97, 12.465, 8.298], [6.81, 1.49, 1.997], [3.407, 0.166, 1.369], [0.107, 8.745, 8.748], [8.213, 12.468, 7.612], [12.699, 11.117, 4.449], [3.091, 2.57, 7.446], [10.406, 8.302, 11.324], [8.407, 5.376, 8.195], [8.428, 10.847, 1.886], [4.615, 10.562, 5.365], [10.603, 0.042, 2.41], [12.635, 3.677, 0.62], [5.376, 11.169, 10.069], [11.922, 4.226, 4.132]]}}, "run_times": ["a learned potential's quench at 0.5 K/ps in LAMMPS, 4 melts to a run, 4 runs (399 to 400 atoms): 6,869 to 7,013 s each on 4 vCPUs (AMD EPYC).", "a learned potential's quench of 6 small cells in LAMMPS (80 atoms): 196 s on 4 vCPUs (AMD EPYC).", "r²SCAN-D3 relaxation, 6 runs (79 to 81 atoms): 164 to 427 s each on 16 vCPUs (AMD EPYC).", "r²SCAN-D3 single point, 6 runs (79 to 81 atoms): 15 to 19 s each on 16 vCPUs (AMD EPYC, Intel Xeon).", "HSE06 single point, 6 runs (79 to 81 atoms): 43 to 55 s each on 16 vCPUs (AMD EPYC, Intel Xeon)."]}